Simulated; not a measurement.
{"title": "Diffusion of Ni through θ-TaN, as an interstitial", "series": ["Guests in θ-TaN, between the sites", "Ni in conducting nitrides, between the sites"], "method": "Plane-wave PAW DFT in our DFT code, in a neutral periodic cell of the ideal crystal, of fixed size, at 0 K, with no zero-point energy or spin–orbit coupling. The learned potentials PET-MAD-S 1.6 and PET-OMat-S 1.0 proposed starting structures, and give none of the values. r²SCAN relaxed them with quicker settings: a 2×2×2 k-mesh, a smearing of 0.2 eV, coarser grids, larger cores for a host's late metals, and plane waves that fade out around 390 eV. r²SCAN's energies are single points at those structures, on a 6×6×6 mesh (interpolated from a coarser one) with that cutoff at 510 eV and a search for lower electronic and magnetic states, and are extrapolated from a smearing of 0.1 eV to none. PBEsol, RPBE and optB86b-vdW gave single points on the coarse mesh, with spin only where r²SCAN has moments and with those structures stretched to each one's own lattice, and take r²SCAN's correction for the mesh. HSE06 did likewise at r²SCAN's lattice, for r²SCAN's lowest form and highest saddle alone, though a hybrid on so coarse a mesh is unreliable in a conductor. Tantalum has 13 valence electrons.", "search": "As the barrier was high, each potential led a search of its own. In the one that is kept, the potential found 7 forms and tried 44 paths between them. Over both, r²SCAN made 31 relaxations, screened the saddles that could matter by single points, and made 20 climbing-image elastic bands, from bent starts. No saddle's vibrations were calculated. The search lets the guest push out a host atom that stays near, but adds no other defect to the ideal crystal. This is diffusion through the perfect lattice, while in a real film grain boundaries are often much faster.", "definitions": "The migration barrier is the highest saddle of the lowest path found on which the guest can travel without end, over the defect's lowest form. The highest saddle over the guest's own element is the solution energy plus the barrier. The guest comes from face-centred cubic Ni, whose atoms' moments, in μB, are 0.7 in r²SCAN, 0.6 in PBEsol, 0.7 in RPBE and 0.6 in optB86b-vdW. A relaxation volume is by how much the defect would swell the crystal at a fixed shape (which the bulk modulus also assumes), and directions are on the conventional cell's three axes.", "known_errors": "Interstitials' barriers in compounds haven't been checked against measurements. In tests, a final mesh 1.6 times as dense moved 9 barriers by 0.01 eV on average (0.4% of their size, and 0.03 eV at most), and 21 vacancies' formation energies by 0.03 eV on average (1.4% of their size, and 0.13 eV at most). Cells of twice the size moved 14 barriers by 0.09 eV on average (3.0% of their size, and 0.39 eV at most), and 12 vacancies' formation energies by 0.07 eV on average (2.3% of their size, and 0.29 eV at most). VASP in our DFT code's place moved 7 barriers by 0.01 eV on average (0.3% of their size, and 0.02 eV at most), and 4 vacancies' formation energies by 0.01 eV on average (0.3% of their size, and 0.02 eV at most). The search can miss a lower path or form. Of 53 routes that a test searched again, twice as hard and with other potentials, 4 ended with a saddle or a resting form over 0.1 eV lower, and 2 with one that much higher, by up to 23% of the barrier. ", "host": {"name": "θ-TaN", "structure": "WC type", "space_group": "P-6m2 (187)", "r²SCAN lattice constants, Å": [2.936, 2.936, 2.885], "r²SCAN bulk modulus, GPa": 357, "supercell": "128 sites, at least 11.54 Å from their images", "formation energy, eV per atom": {"r²SCAN": -1.33, "PBEsol": -1.33, "RPBE": -0.94, "optB86b-vdW": -1.33}, "r²SCAN mean Bader charges, e": {"Ta": 1.66, "N": -1.66}, "r²SCAN chemical potentials, in eV from the pure elements'": {"Ta-rich": {"Ta": 0.0, "N": -2.65}, "N-rich": {"Ta": -2.65, "N": 0.0}}}, "values": {"migration barrier, eV": {"r²SCAN": 4.36, "PBEsol": 4.29, "RPBE": 3.97, "optB86b-vdW": 4.16, "HSE06": 4.43}, "solution energy, eV": {"r²SCAN": 6.62, "PBEsol": 6.3, "RPBE": 6.33, "optB86b-vdW": 6.35}, "highest saddle over the guest's own element, eV": {"r²SCAN": 10.98, "PBEsol": 10.59, "RPBE": 10.3, "optB86b-vdW": 10.51}, "directions": "That barrier is for travel within the (0 0 1) plane or any equivalent.", "migration barrier in all three dimensions (an upper bound), eV": {"r²SCAN": 4.58, "PBEsol": 4.77, "RPBE": 4.35, "optB86b-vdW": 4.59}, "agreement": "r²SCAN, PBEsol, RPBE and optB86b-vdW put the migration barrier from 3.97 to 4.36 eV, a spread of 9% of r²SCAN's value."}, "rates": {"about": "Each is log₁₀ of a rate in s⁻¹, as ν exp(−E/kT) with that functional's energy. ν is 6.5 THz, the frequency in a sine-shaped well of the limiting hop's r²SCAN height, length and mass. That leaves out the entropy and the number of equivalent hops, which can add two or more decades, and an error of 0.1 eV is 0.75 decades at 400 °C.", "one interstitial's passages over the highest saddle": {"100 °C": {"r²SCAN": -46.1, "PBEsol": -45.1, "RPBE": -40.8, "optB86b-vdW": -43.4}, "400 °C": {"r²SCAN": -19.9, "PBEsol": -19.3, "RPBE": -16.9, "optB86b-vdW": -18.4}, "800 °C": {"r²SCAN": -7.7, "PBEsol": -7.3, "RPBE": -5.8, "optB86b-vdW": -6.7}}}, "the lowest form, in r²SCAN": {"form": "The guest lies off the sites, 1.69 Å from the nearest.", "guest's nearest atoms' distances, Å": {"N": [1.85, 1.85, 1.85], "Ta": [2.34, 2.34, 2.34, 2.34, 2.34, 2.34]}, "guest's Bader charge, e": -0.38, "guest's Bader volume, Å³": 8.8, "guest's moment, μB": 0.0, "relaxation volume, Å³": 13.1, "atoms around the guest (x y z from it, Å)": "N 1.61 0.92 0.00; N -1.61 0.92 0.00; N 0.00 -1.85 0.00; Ta 0.00 1.80 -1.50; Ta 0.00 1.80 1.50; Ta 1.56 -0.90 -1.50; Ta -1.56 -0.90 -1.50; Ta 1.56 -0.90 1.50; Ta -1.56 -0.90 1.50; N 1.48 0.85 -2.89; N -1.48 0.85 -2.89; N 1.48 0.85 2.89; N -1.48 0.85 2.89; N 0.00 -1.71 -2.89; N 0.00 -1.71 2.89; N 0.00 3.41 0.00; N 2.95 -1.71 0.00; N -2.95 -1.71 0.00"}, "the highest saddle, in r²SCAN": {"on a hop in which": "the guest moves 2.94 Å", "guest's nearest atoms' distances, Å": {"N": [1.62], "Ta": [2.09, 2.09]}, "guest's Bader charge, e": -0.16, "guest's Bader volume, Å³": 9.6, "guest's moment, μB": 0.0, "relaxation volume, Å³": 17.4, "atoms around the guest (x y z from it, Å)": "N 0.00 1.62 0.00; Ta 0.00 -1.18 -1.72; Ta 0.00 -1.17 1.72; N 1.46 -1.84 0.00; N -1.46 -1.84 0.00; Ta -1.48 1.64 -1.47; Ta 1.48 1.64 -1.47; Ta 1.48 1.64 1.47; Ta -1.48 1.64 1.47; N 2.93 0.77 0.00; N -2.93 0.77 0.00; N 0.00 0.75 -2.94; N 0.00 0.75 2.94; Ta 2.93 -0.94 -1.44; Ta -2.93 -0.94 -1.44; Ta -2.93 -0.94 1.45; Ta 2.93 -0.94 1.45"}, "path": {"about": "Energies here are r²SCAN's with the quicker settings, over form A, which is the lowest with the final ones. These hops can be repeated without end, and each round advances the guest by 2.94 Å along [1 0 0] on average.", "forms": {"A": {"energy, eV": 0.0, "form": "The guest lies off the sites, 1.69 Å from the nearest."}}, "hops": [{"from": "A", "to": "A", "in which": "the guest moves 2.94 Å", "top, eV": 4.41}]}, "run_times": ["r²SCAN relaxation of the perfect supercell, in our DFT code (128 atoms): 56 s on 16 vCPUs (AMD EPYC).", "r²SCAN single points at the full cutoff, on the fine mesh with a search for lower electronic states, and on the coarse mesh, in our DFT code, 5 runs (128 to 129 atoms): 532 to 1,425 s each on 16 vCPUs (AMD EPYC).", "single points in PBEsol, RPBE, optB86b-vdW, in our DFT code, 2 runs (128 to 129 atoms): 117 to 874 s each on 8 vCPUs (AMD EPYC, Intel Xeon).", "relaxations of a reference crystal or molecule in each functional, in our DFT code, 8 runs (1 to 2 atoms): 5 to 23 s each on 8 vCPUs (AMD EPYC).", "a search for forms and paths with the learned potential PET-OMat-S 1.0, which only proposes structures (129 atoms): 1,249 s on 8 vCPUs (AMD EPYC).", "a stretch of the search for the lowest path, which is many r²SCAN relaxations and elastic bands, in our DFT code, 5 runs (129 atoms): 1,867 to 3,408 s each on 16 vCPUs (AMD EPYC).", "a search for forms and paths with the learned potential PET-MAD-S 1.6, which only proposes structures (129 atoms): 4,038 s on 8 vCPUs (AMD EPYC).", "single points in HSE06, in our DFT code (129 atoms): 60 s on one H200."]}